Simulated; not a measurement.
{"material": "Pnma SrZnO₂(100) on F-43m AlAs(110)", "family": "junctions of semiconductors and insulators", "design": {"substrate": "AlAs", "film": "SrZnO2", "fit": 1}, "method": "One abrupt interface between two stoichiometric slabs in vacuum, at 0 K, with the film strained to the substrate. Indices are on the axes of each space group's standard setting. Each crystal was relaxed beforehand in r²SCAN+rVV10 in VASP. The learned potential PET-MAD ranked its faces and endings, and with D3 chose the arrangement, and but for magnetic metals and some other magnets set the film's thinning and inner displacements and each slab's far face, which DFT holds as they are. r²SCAN+rVV10 in our DFT code (PAW, 480 eV, dipole correction) relaxed up to 6 Å on each side of the interface, and the same atoms of each slab alone, for up to three pairs of endings. The values are those of the pair with the highest work of separation less the cost of its two cuts, which is the potential's less what the bare slabs gain in DFT. Band edges are those of the unstrained bulk crystals in HSE06, plus any spin–orbit shift from r²SCAN in VASP, lined up by the atoms' potentials in each slab's middle, and followed to the interface along any field there.", "check_against_measurements": {"summary": "The valence offsets were compared with published measurements on 103 pairs, whatever face was measured, and the conduction offsets on 40, many of them derived from measured gaps. They were 0.91 and 0.93 eV off (root mean square). Half of the valence offsets were within 0.38 eV, but 19 missed by over 1 eV, and the worst by 3.9 eV. Sorted afterwards, those with a face that is said to be made neutral by a partly filled plane, or with a warning of a field, did no better than predicting no change, and those with a gap of over 6 eV were about 1.2 eV off. The work and the dipole are unchecked. About a fifth of the library was added after this comparison: most of its magnets, ordered alloys and semimetals, every crystal of over 24 atoms, and those with Pr, Nd or a noble gas.", "properties": {"valence offset": {"bar": "missed, with a mean error in a change of 0.92 eV, against a bar of 0.35 and 1.76 for predicting no change", "least_change_taken_as_resolved": "0.95 eV"}, "conduction offset": {"bar": "missed, with a mean error in a change of 0.70 eV, against a bar of 0.35 and 1.42 for predicting no change", "least_change_taken_as_resolved": "0.95 eV"}}}, "known_limit": "Our DFT code often warns that a k-mesh, which is shifted off Γ, lacks the crystal's symmetry. For 107 bulk crystals with that warning, the HSE06 gaps were within 0.1 eV of VASP's. Its effect on the slabs is untested.", "warnings": ["Nothing tests how far the two crystals would react in time, or whether this interface could be grown. Other faces, endings or oxygen contents can give very different values."], "caution": "Some of these results are doubtful; see the notes after them.", "substrate": {"formula": "AlAs", "space_group": "F-43m", "lattice_lengths_A": [5.667, 5.667, 5.667], "face": "(110)", "cells_in_the_ending": 1, "outer_planes_before_relaxing": "AlAs, AlAs at 2.0 Å", "on_the_relaxed_bare_face": "each element's outermost atom lies at a depth of 0.0 Å for As and 0.7 Å for Al", "hse06_gap_eV": 1.98, "r2scan_rvv10_gap_without_spin_orbit_coupling_eV": 1.76, "spin_orbit_coupling_included": true, "bare_ionisation_energy_eV": 5.74, "bare_electron_affinity_eV": 3.76}, "film": {"formula": "SrZnO2", "space_group": "Pnma", "lattice_lengths_A": [5.791, 3.333, 11.318], "face": "(100)", "cells_in_the_ending": 1, "outer_planes_before_relaxing": "Zn, SrO at 0.5 Å, O at 1.4 Å, O at 2.0 Å (the cut goes through a plane of SrZnO₂, and leaves it partly filled, with SrO)", "on_the_relaxed_bare_face": "each element's outermost atom lies at a depth of 0.0 Å for O, 0.1 Å for Zn and 0.7 Å for Sr", "note": "The lattice lengths are the unstrained crystal's, and the bare levels the strained film's.", "hse06_gap_eV": 3.86, "r2scan_rvv10_gap_without_spin_orbit_coupling_eV": 2.74, "spin_orbit_coupling_included": true, "bare_ionisation_energy_eV": 5.0, "bare_electron_affinity_eV": 1.14}, "fit": "3 cells of SrZnO₂(100) on 5 of AlAs(110), with [010] along [1-11], in 113.6 Å² and 258 atoms; the film is strained by +2.2% and −1.8% in the plane and +0.0% along its normal", "values": {"valence_offset_eV": -0.26, "conduction_offset_eV": 1.61, "work_of_separation_J_per_m2": 1.01, "shortest_distance_across_A": 1.68, "interface_dipole_eV": -1.0, "alignment": "straddling (type I), with the lower conduction edge in AlAs and the higher valence edge in AlAs"}, "standard_errors": {}, "definitions": {"valence_offset_eV": "The film's valence edge less the substrate's.", "conduction_offset_eV": "The film's conduction edge less the substrate's.", "work_of_separation_J_per_m2": "The energy to part the interface into two relaxed slabs, with the film still strained.", "shortest_distance_across_A": "The shortest distance between an atom of the substrate and one of the film.", "interface_dipole_eV": "How far joining raises the film's levels against the substrate's, from where a common vacuum level puts them."}, "search": ["the learned potential PET-MAD, with D3's dispersion, relaxed 32 placings of 2 pairs of endings, and has a work of separation of 1.04 J/m² for this one", "AlAs ends, before relaxing and in one cell of its face, in AlAs, AlAs at 2.0 Å", "SrZnO₂ ends, before relaxing and in one cell of its face, in Zn, SrO at 0.5 Å, O at 1.4 Å, O at 2.0 Å (the cut goes through a plane of SrZnO₂, and leaves it partly filled, with SrO)"], "other_endings": ["in the same DFT with SrZnO₂ ending in SrO, Zn at 0.6 Å, O at 1.5 Å, O at 2.1 Å (the cut goes through a plane of SrZnO₂, and leaves it partly filled, with SrO), which ranks 0.14 J/m² behind: valence offset −0.56 eV, conduction offset +1.31 eV, dipole −1.42 eV and work of separation 0.96 J/m², with a bare ionisation energy of 4.88 eV for SrZnO₂ and O–Al nearest across (its joined cell's furthest atom, of Zn, moved 1.86 Å; less sure, for a rearranged joined cell and the start of a reaction or of mixing)"], "bonding": "shortest distance across 1.68 Å (O–Al, the film's atom first); contacts within 1.17 times their covalent radii and 0.7 Å of both atoms' shortest: O–Al 1.8 per nm² at 1.68–1.73 Å, Zn–As 1.8 per nm² at 2.40–2.51 Å, Sr–As 4.4 per nm² at 3.21–3.48 Å", "structure": {"cell_A": [[-8.015, 5.667, 0.0], [-4.007, -11.334, 0.0], [0.0, 0.0, 51.84]], "symbols": "Al As Al As Al As Al As Al As Al As Al As Al As Al As Al As Al As Al As Al As Al As Al As Al As Al As Al As Al As Al As Al As Al As Al As Al As Al As Al As Al As Al As Al As Al As Al As Al As Al As Al As Al As Al As Al As Al As Al As Al As Al As Al As Al As Al As Al As Zn O Sr O O Sr Zn O O Zn Sr O O Sr Zn O O Zn Sr O O Sr Zn O O Zn Sr O O Sr Zn O O Zn Sr O O Sr Zn O O Zn Sr O O Sr Zn O O Zn Sr O O Sr O Zn Zn O Sr O O Sr Zn O O Zn Sr O O Sr Zn O O Zn Sr O O Sr Zn O O Zn Sr O O Sr Zn O O Zn Sr O O Sr Zn O O Zn Sr O O Sr Zn O O Zn Sr O O Sr O Zn Zn O Sr O O Sr Zn O O Zn Sr O O Sr Zn O O Zn Sr O O Sr Zn O O Zn Sr O O Sr Zn O O Zn Sr O O Sr Zn O O Zn Sr O O Sr Zn O O Zn Sr O O Sr O Zn", "substrate_atoms": 90, "positions_from_the_learned_potential_A": [[-8.02, -6.1, 7.19], [-6.01, -1.59, 6.51], [-6.01, -2.82, 8.63], [-8.02, -4.24, 8.74], [-8.01, -5.68, 10.75], [-6.01, -1.44, 10.71], [-6.01, -2.83, 12.73], [-8.01, -4.25, 12.73], [-8.01, -5.67, 14.73], [-6.01, -1.42, 14.73], [-6.01, -2.83, 16.74], [-8.01, -4.25, 16.74], [-8.02, -5.66, 18.72], [-6.01, -1.48, 18.77], [-5.92, -2.88, 20.82], [-8.01, -4.23, 20.76], [-8.11, -6.07, 22.3], [-5.97, -1.45, 22.76], [-8.02, -0.43, 7.19], [-6.01, 4.08, 6.51], [-6.01, 2.85, 8.63], [-8.02, 1.43, 8.74], [-8.01, -0.01, 10.75], [-6.01, 4.22, 10.71], [-6.01, 2.83, 12.73], [-8.01, 1.42, 12.73], [-8.01, 0.0, 14.73], [-10.02, -7.08, 14.73], [-6.01, 2.83, 16.74], [-8.01, 1.42, 16.74], [-8.0, -0.04, 18.69], [-6.02, 4.25, 18.76], [-6.1, 2.85, 20.78], [-8.05, 1.4, 20.64], [-8.06, -0.06, 22.59], [-6.1, 4.12, 22.96], [-4.01, -6.1, 7.19], [-2.01, -1.59, 6.51], [-2.0, -2.82, 8.63], [-4.01, -4.24, 8.74], [-4.01, -5.68, 10.75], [-2.0, -1.44, 10.71], [-2.0, -2.83, 12.73], [-4.01, -4.25, 12.73], [-4.01, -5.67, 14.73], [-2.0, -1.42, 14.73], [-2.0, -2.83, 16.74], [-4.01, -4.25, 16.74], [-3.97, -5.65, 18.76], [-2.03, -1.43, 18.76], [-2.02, -2.87, 20.76], [-3.96, -4.36, 20.85], [-4.01, -5.72, 22.97], [-2.05, -1.44, 22.83], [-4.01, -0.43, 7.19], [-6.01, -7.25, 6.51], [-6.01, -8.49, 8.63], [-4.01, 1.43, 8.74], [-4.01, -0.01, 10.75], [-6.01, -7.11, 10.71], [-6.01, -8.5, 12.73], [-4.01, 1.42, 12.73], [-4.01, 0.0, 14.73], [-6.01, -7.08, 14.73], [-6.01, -8.5, 16.74], [-4.01, 1.42, 16.74], [-4.04, -0.02, 18.68], [-6.0, -7.05, 18.74], [-6.0, -8.5, 20.71], [-4.03, 1.53, 20.61], [-4.04, -0.29, 22.12], [-6.03, -7.2, 22.79], [-8.02, 5.24, 7.19], [-10.02, -1.59, 6.51], [-10.02, -2.82, 8.63], [-4.01, -9.91, 8.74], [-8.01, 5.65, 10.75], [-10.02, -1.44, 10.71], [-10.02, -2.83, 12.73], [-4.01, -9.92, 12.73], [-4.01, -11.33, 14.73], [-10.02, -1.42, 14.73], [-10.02, -2.83, 16.74], [-4.01, -9.92, 16.74], [-0.02, -0.03, 18.68], [-10.01, -1.44, 18.77], [-10.01, -2.79, 20.83], [-3.99, -9.88, 20.65], [-8.03, 5.34, 22.21], [-10.01, -1.6, 22.95], [-5.9, -1.78, 45.22], [-5.18, -3.6, 45.33], [-7.6, -4.18, 44.68], [-5.13, -0.71, 43.95], [-7.02, -6.21, 43.58], [-4.47, -2.6, 42.5], [-4.25, 0.55, 42.8], [-6.96, -3.29, 42.4], [-2.3, 0.47, 42.38], [-6.25, -5.11, 42.08], [-9.17, -6.42, 42.13], [-5.03, -0.56, 41.14], [-6.96, -6.13, 40.63], [-2.85, -0.32, 39.83], [-5.79, -1.62, 39.71], [-9.73, -7.2, 39.54], [-5.06, -3.42, 39.39], [-7.79, -7.29, 39.22], [-7.53, -4.11, 39.14], [-4.94, -0.44, 38.3], [-7.05, -6.27, 37.74], [-4.46, -2.6, 36.89], [-4.21, 0.58, 36.81], [-6.94, -3.28, 36.64], [-2.26, 0.5, 36.5], [-6.21, -5.08, 36.32], [-9.14, -6.38, 36.25], [-5.05, -0.6, 35.4], [-6.95, -6.11, 34.84], [-2.86, -0.33, 34.0], [-5.79, -1.62, 33.92], [-9.73, -7.2, 33.75], [-5.06, -3.42, 33.6], [-7.79, -7.29, 33.43], [-7.53, -4.11, 33.35], [-4.94, -0.44, 32.51], [-7.05, -6.27, 31.94], [-4.46, -2.6, 31.1], [-4.21, 0.58, 31.02], [-6.94, -3.28, 30.84], [-2.26, 0.5, 30.71], [-6.22, -5.08, 30.55], [-9.13, -6.37, 30.39], [-5.04, -0.61, 29.62], [-6.96, -6.09, 29.03], [-2.83, -0.34, 28.1], [-5.71, -1.63, 28.1], [-9.68, -7.12, 27.85], [-4.96, -3.43, 27.69], [-7.74, -7.22, 27.5], [-7.56, -4.03, 27.56], [-4.9, -0.52, 26.66], [-6.76, -6.16, 26.09], [-4.13, -2.48, 25.38], [-7.28, -3.17, 25.11], [-6.34, -4.74, 24.79], [-8.58, 0.11, 45.22], [-7.85, -1.71, 45.33], [-10.27, -2.29, 44.68], [-7.8, 1.18, 43.95], [-9.7, -4.32, 43.58], [-7.14, -0.71, 42.5], [-6.92, 2.44, 42.8], [-9.63, -1.4, 42.4], [-4.97, 2.36, 42.38], [-8.92, -3.22, 42.08], [-3.83, -10.2, 42.13], [-7.7, 1.33, 41.14], [-9.63, -4.24, 40.63], [-5.52, 1.57, 39.83], [-8.46, 0.27, 39.71], [-4.39, -10.98, 39.54], [-7.73, -1.54, 39.39], [-10.46, -5.4, 39.22], [-10.2, -2.22, 39.14], [-7.61, 1.45, 38.3], [-9.72, -4.38, 37.74], [-7.14, -0.71, 36.89], [-6.88, 2.47, 36.81], [-9.61, -1.39, 36.64], [-4.94, 2.39, 36.5], [-8.88, -3.2, 36.32], [-3.8, -10.15, 36.25], [-7.72, 1.29, 35.4], [-9.62, -4.22, 34.84], [-5.53, 1.56, 34.0], [-8.46, 0.27, 33.92], [-4.39, -10.98, 33.75], [-7.73, -1.54, 33.6], [-10.46, -5.4, 33.43], [-10.2, -2.22, 33.35], [-7.61, 1.45, 32.51], [-9.72, -4.38, 31.94], [-7.14, -0.71, 31.1], [-6.88, 2.47, 31.02], [-9.61, -1.39, 30.84], [-4.94, 2.39, 30.71], [-8.88, -3.19, 30.53], [-3.8, -10.16, 30.43], [-7.71, 1.3, 29.68], [-9.63, -4.23, 29.07], [-5.46, 1.55, 28.16], [-8.45, 0.35, 28.14], [-4.37, -10.97, 27.93], [-7.72, -1.52, 27.89], [-10.46, -5.33, 27.46], [-10.25, -2.17, 27.73], [-7.5, 1.52, 26.87], [-9.71, -4.07, 26.23], [-7.08, -0.57, 25.6], [-8.09, 0.88, 23.99], [-9.19, -3.2, 24.68], [-3.23, -3.67, 45.22], [-2.51, -5.49, 45.33], [-4.92, -6.07, 44.68], [-2.46, -2.6, 43.95], [-4.35, -8.1, 43.58], [-1.8, -4.48, 42.5], [-1.58, -1.34, 42.8], [-4.29, -5.18, 42.4], [-7.64, 4.25, 42.38], [-3.58, -7.0, 42.08], [-6.5, -8.31, 42.13], [-2.36, -2.45, 41.14], [-4.29, -8.02, 40.63], [-8.2, 3.46, 39.83], [-3.12, -3.51, 39.71], [-7.06, -9.09, 39.54], [-2.39, -5.31, 39.39], [-5.12, -9.18, 39.22], [-4.86, -6.0, 39.14], [-2.27, -2.33, 38.3], [-4.38, -8.15, 37.74], [-1.79, -4.49, 36.89], [-1.53, -1.31, 36.81], [-4.27, -5.17, 36.64], [-7.61, 4.28, 36.5], [-3.54, -6.97, 36.32], [-6.47, -8.27, 36.25], [-2.38, -2.49, 35.4], [-4.27, -8.0, 34.84], [-8.2, 3.45, 34.0], [-3.12, -3.51, 33.92], [-7.06, -9.09, 33.75], [-2.39, -5.31, 33.6], [-5.12, -9.18, 33.43], [-4.86, -6.0, 33.35], [-2.27, -2.33, 32.51], [-4.38, -8.15, 31.94], [-1.79, -4.49, 31.1], [-1.53, -1.31, 31.02], [-4.27, -5.17, 30.84], [-7.61, 4.28, 30.71], [-3.53, -6.97, 30.56], [-6.48, -8.28, 30.41], [-2.37, -2.46, 29.61], [-4.3, -8.03, 29.13], [-8.14, 3.48, 28.35], [-2.93, -3.5, 28.02], [-7.03, -9.04, 27.88], [-2.39, -5.37, 28.12], [-5.08, -9.17, 27.57], [-4.78, -5.91, 27.79], [-2.1, -2.32, 26.67], [-4.33, -7.91, 26.31], [-8.3, 2.82, 25.12], [-4.46, -4.79, 24.37], [-5.65, -7.5, 25.13]], "relaxed_positions_A": [[-8.02, -6.1, 7.19], [-6.01, -1.59, 6.51], [-6.01, -2.82, 8.63], [-8.02, -4.24, 8.74], [-8.01, -5.68, 10.75], [-6.01, -1.44, 10.71], [-6.01, -2.83, 12.73], [-8.01, -4.25, 12.73], [-8.01, -5.67, 14.73], [-6.01, -1.42, 14.73], [-6.01, -2.83, 16.74], [-8.01, -4.25, 16.74], [-8.02, -5.66, 18.73], [-6.01, -1.47, 18.76], [-5.92, -2.88, 20.82], [-8.0, -4.23, 20.76], [-8.1, -6.03, 22.35], [-5.99, -1.47, 22.76], [-8.02, -0.43, 7.19], [-6.01, 4.08, 6.51], [-6.01, 2.85, 8.63], [-8.02, 1.43, 8.74], [-8.01, -0.01, 10.75], [-6.01, 4.22, 10.71], [-6.01, 2.83, 12.73], [-8.01, 1.42, 12.73], [-8.01, 0.0, 14.73], [-10.02, -7.08, 14.73], [-6.01, 2.83, 16.74], [-8.01, 1.42, 16.74], [-8.01, -0.03, 18.71], [-6.02, 4.25, 18.76], [-6.1, 2.85, 20.79], [-8.05, 1.41, 20.66], [-8.07, -0.05, 22.61], [-6.09, 4.12, 22.96], [-4.01, -6.1, 7.19], [-2.01, -1.59, 6.51], [-2.0, -2.82, 8.63], [-4.01, -4.24, 8.74], [-4.01, -5.68, 10.75], [-2.0, -1.44, 10.71], [-2.0, -2.83, 12.73], [-4.01, -4.25, 12.73], [-4.01, -5.67, 14.73], [-2.0, -1.42, 14.73], [-2.0, -2.83, 16.74], [-4.01, -4.25, 16.74], [-3.97, -5.65, 18.77], [-2.03, -1.43, 18.75], [-2.03, -2.86, 20.77], [-3.97, -4.36, 20.86], [-4.02, -5.72, 22.99], [-2.05, -1.45, 22.83], [-4.01, -0.43, 7.19], [-6.01, -7.25, 6.51], [-6.01, -8.49, 8.63], [-4.01, 1.43, 8.74], [-4.01, -0.01, 10.75], [-6.01, -7.11, 10.71], [-6.01, -8.5, 12.73], [-4.01, 1.42, 12.73], [-4.01, 0.0, 14.73], [-6.01, -7.08, 14.73], [-6.01, -8.5, 16.74], [-4.01, 1.42, 16.74], [-4.04, -0.02, 18.69], [-6.0, -7.06, 18.74], [-6.0, -8.5, 20.73], [-4.03, 1.53, 20.63], [-4.05, -0.3, 22.15], [-6.04, -7.2, 22.81], [-8.02, 5.24, 7.19], [-10.02, -1.59, 6.51], [-10.02, -2.82, 8.63], [-4.01, -9.91, 8.74], [-8.01, 5.65, 10.75], [-10.02, -1.44, 10.71], [-10.02, -2.83, 12.73], [-4.01, -9.92, 12.73], [-4.01, -11.33, 14.73], [-10.02, -1.42, 14.73], [-10.02, -2.83, 16.74], [-4.01, -9.92, 16.74], [-0.02, -0.03, 18.69], [-10.01, -1.45, 18.77], [-10.0, -2.79, 20.85], [-3.99, -9.88, 20.66], [-8.03, 5.34, 22.23], [-10.01, -1.61, 22.97], [-5.9, -1.78, 45.23], [-5.18, -3.6, 45.35], [-7.59, -4.18, 44.69], [-5.13, -0.71, 43.96], [-7.02, -6.21, 43.59], [-4.47, -2.6, 42.52], [-4.25, 0.55, 42.81], [-6.96, -3.29, 42.41], [-2.3, 0.47, 42.39], [-6.25, -5.11, 42.09], [-9.17, -6.42, 42.14], [-5.03, -0.56, 41.16], [-6.96, -6.13, 40.64], [-2.85, -0.31, 39.85], [-5.79, -1.62, 39.72], [-9.73, -7.2, 39.56], [-5.06, -3.42, 39.4], [-7.79, -7.29, 39.23], [-7.53, -4.11, 39.16], [-4.94, -0.44, 38.31], [-7.05, -6.26, 37.75], [-4.46, -2.6, 36.91], [-4.2, 0.58, 36.83], [-6.94, -3.28, 36.65], [-2.26, 0.5, 36.51], [-6.21, -5.08, 36.34], [-9.14, -6.38, 36.26], [-5.05, -0.6, 35.42], [-6.94, -6.11, 34.85], [-2.85, -0.33, 34.01], [-5.79, -1.62, 33.93], [-9.73, -7.2, 33.76], [-5.06, -3.42, 33.61], [-7.79, -7.29, 33.44], [-7.53, -4.11, 33.37], [-4.94, -0.44, 32.52], [-7.05, -6.26, 31.96], [-4.46, -2.6, 31.11], [-4.2, 0.58, 31.04], [-6.94, -3.28, 30.86], [-2.26, 0.5, 30.72], [-6.22, -5.09, 30.57], [-9.13, -6.37, 30.42], [-5.03, -0.61, 29.62], [-6.96, -6.08, 29.04], [-2.82, -0.33, 28.13], [-5.7, -1.63, 28.11], [-9.69, -7.13, 27.88], [-4.96, -3.43, 27.68], [-7.75, -7.22, 27.53], [-7.55, -4.03, 27.6], [-4.9, -0.52, 26.67], [-6.77, -6.16, 26.1], [-4.13, -2.49, 25.43], [-7.25, -3.14, 25.11], [-6.33, -4.73, 24.84], [-8.57, 0.11, 45.23], [-7.85, -1.71, 45.35], [-10.27, -2.29, 44.69], [-7.8, 1.18, 43.96], [-9.69, -4.32, 43.59], [-7.14, -0.71, 42.52], [-6.92, 2.44, 42.81], [-9.63, -1.4, 42.41], [-4.97, 2.36, 42.39], [-8.92, -3.22, 42.09], [-3.83, -10.19, 42.14], [-7.7, 1.33, 41.16], [-9.63, -4.24, 40.64], [-5.52, 1.57, 39.85], [-8.46, 0.27, 39.72], [-4.39, -10.98, 39.56], [-7.73, -1.53, 39.4], [-10.46, -5.4, 39.23], [-10.2, -2.22, 39.16], [-7.61, 1.45, 38.31], [-9.72, -4.38, 37.75], [-7.13, -0.71, 36.91], [-6.88, 2.47, 36.83], [-9.61, -1.39, 36.65], [-4.93, 2.39, 36.51], [-8.88, -3.2, 36.34], [-3.79, -10.15, 36.26], [-7.72, 1.29, 35.42], [-9.62, -4.22, 34.85], [-5.53, 1.56, 34.01], [-8.46, 0.27, 33.93], [-4.39, -10.98, 33.76], [-7.73, -1.53, 33.61], [-10.46, -5.4, 33.44], [-10.2, -2.22, 33.37], [-7.61, 1.45, 32.52], [-9.72, -4.38, 31.96], [-7.13, -0.71, 31.11], [-6.88, 2.47, 31.04], [-9.61, -1.39, 30.86], [-4.93, 2.39, 30.72], [-8.88, -3.2, 30.56], [-3.8, -10.16, 30.46], [-7.71, 1.3, 29.69], [-9.62, -4.22, 29.07], [-5.46, 1.56, 28.2], [-8.46, 0.36, 28.16], [-4.36, -10.97, 27.96], [-7.72, -1.51, 27.89], [-10.45, -5.33, 27.48], [-10.24, -2.17, 27.75], [-7.48, 1.52, 26.89], [-9.69, -4.08, 26.24], [-7.07, -0.55, 25.64], [-8.09, 0.89, 24.01], [-9.15, -3.2, 24.7], [-3.23, -3.67, 45.23], [-2.51, -5.49, 45.35], [-4.92, -6.07, 44.69], [-2.45, -2.59, 43.96], [-4.35, -8.1, 43.59], [-1.79, -4.48, 42.52], [-1.58, -1.34, 42.81], [-4.29, -5.18, 42.41], [-7.64, 4.25, 42.39], [-3.58, -7.0, 42.09], [-6.5, -8.31, 42.14], [-2.36, -2.45, 41.16], [-4.29, -8.01, 40.64], [-8.19, 3.46, 39.85], [-3.11, -3.51, 39.72], [-7.06, -9.09, 39.56], [-2.38, -5.31, 39.4], [-5.12, -9.18, 39.23], [-4.86, -6.0, 39.16], [-2.27, -2.33, 38.31], [-4.38, -8.15, 37.75], [-1.79, -4.49, 36.91], [-1.53, -1.31, 36.83], [-4.27, -5.17, 36.65], [-7.61, 4.28, 36.51], [-3.54, -6.97, 36.34], [-6.47, -8.26, 36.26], [-2.38, -2.49, 35.42], [-4.27, -8.0, 34.85], [-8.2, 3.45, 34.01], [-3.11, -3.51, 33.93], [-7.06, -9.09, 33.76], [-2.38, -5.31, 33.61], [-5.12, -9.18, 33.44], [-4.86, -6.0, 33.37], [-2.27, -2.33, 32.52], [-4.38, -8.15, 31.96], [-1.79, -4.49, 31.11], [-1.53, -1.31, 31.04], [-4.27, -5.17, 30.86], [-7.61, 4.28, 30.72], [-3.53, -6.97, 30.59], [-6.48, -8.28, 30.45], [-2.37, -2.46, 29.61], [-4.29, -8.03, 29.14], [-8.13, 3.49, 28.39], [-2.93, -3.5, 28.03], [-7.03, -9.03, 27.9], [-2.39, -5.37, 28.1], [-5.07, -9.17, 27.6], [-4.78, -5.92, 27.82], [-2.1, -2.31, 26.68], [-4.32, -7.93, 26.32], [-8.29, 2.83, 25.16], [-4.46, -4.78, 24.37], [-5.67, -7.51, 25.16]], "largest_force_eV_per_A": 0.072}, "notes_on_the_results": {"warnings": ["SrZnO₂'s bare levels, and so the dipole, are those of its partly filled plane, and may be far from a real surface's. So may the line-up, where the crystals hardly bond.", "The joined cell has rearranged, moving an atom of O in SrZnO₂ by 2.9 Å, and another search could end elsewhere.", "The crystals have begun to react or mix, and the values include that. These atoms have lost at least half of their shortest bonds to their own crystal, and are bonded to the other: 2 O of SrZnO₂ (from Zn to Al)."]}, "run_times": ["structure search with the learned potential PET-MAD and D3 (258 atoms): 530 s on 16 vCPUs (AMD EPYC).", "r²SCAN+rVV10 potentials and edges of a bulk crystal in our DFT code, 2 runs (2 to 16 atoms): 4 to 10 s each on 16 vCPUs (AMD EPYC, Intel Xeon).", "HSE06 band edges of a bulk crystal in our DFT code, 2 runs (2 to 16 atoms): 6 to 8 s each on 16 vCPUs (AMD EPYC).", "r²SCAN+rVV10 relaxation of a slab in our DFT code, 5 runs (90 to 258 atoms): 50 to 2,771 s each on 16 vCPUs (Intel Xeon).", "r²SCAN+rVV10 single point of a slab in our DFT code, 5 runs (90 to 258 atoms): 41 to 423 s each on 16 vCPUs (Intel Xeon)."]}